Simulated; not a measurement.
{"title": "Diffusion of Al through CoSi₂, as an interstitial", "series": ["Al in silicides, between the sites", "Guests in CoSi₂, between the sites"], "method": "Plane-wave PAW DFT in our DFT code, in a neutral periodic cell of the ideal crystal, of fixed size, at 0 K, with no zero-point energy or spin–orbit coupling. The learned potential PET-OMat-S 1.0 proposed starting structures, and gives none of the values. r²SCAN relaxed them with quicker settings: a 2×2×2 k-mesh, a smearing of 0.2 eV, coarser grids, larger cores for a host's late metals, and plane waves that fade out around 390 eV. r²SCAN's energies are single points at those structures, on a 5×5×5 mesh (interpolated from a coarser one) with that cutoff at 510 eV and a search for lower electronic and magnetic states, and are extrapolated from a smearing of 0.1 eV to none. PBEsol, RPBE and optB86b-vdW gave single points on the coarse mesh, with spin only where r²SCAN has moments and with those structures stretched to each one's own lattice, and take r²SCAN's correction for the mesh.", "search": "The potential found 18 forms and tried 86 paths between them. r²SCAN then made 20 relaxations, screened the saddles that could matter by single points, and made 6 climbing-image elastic bands, from bent starts. No saddle's vibrations were calculated. The search lets the guest push out a host atom that stays near, but adds no other defect to the ideal crystal. This is diffusion through the perfect lattice, while in a real film grain boundaries are often much faster.", "definitions": "The migration barrier is the highest saddle of the lowest path found on which the guest can travel without end, over the defect's lowest form. The highest saddle over the guest's own element is the solution energy plus the barrier. The guest comes from face-centred cubic Al. A relaxation volume is by how much the defect would swell a free crystal, and directions are on the conventional cell's three axes.", "known_errors": "Interstitials' barriers in compounds haven't been checked against measurements. In tests, a final mesh 1.6 times as dense moved 9 barriers by 0.01 eV on average (0.4% of their size, and 0.03 eV at most), and 21 vacancies' formation energies by 0.03 eV on average (1.4% of their size, and 0.13 eV at most). Cells of twice the size moved 14 barriers by 0.09 eV on average (3.0% of their size, and 0.39 eV at most), and 12 vacancies' formation energies by 0.07 eV on average (2.3% of their size, and 0.29 eV at most). VASP in our DFT code's place moved 7 barriers by 0.01 eV on average (0.3% of their size, and 0.02 eV at most), and 4 vacancies' formation energies by 0.01 eV on average (0.3% of their size, and 0.02 eV at most). The search can miss a lower path or form. Of 53 routes that a test searched again, twice as hard and with other potentials, 4 ended with a saddle or a resting form over 0.1 eV lower, and 2 with one that much higher, by up to 23% of the barrier. ", "host": {"name": "CoSi₂", "structure": "fluorite", "space_group": "Fm-3m (225)", "r²SCAN lattice constants, Å": [5.316, 5.316, 5.316], "r²SCAN bulk modulus, GPa": 197, "supercell": "192 sites, at least 15.04 Å from their images", "formation energy, eV per atom": {"r²SCAN": -0.41, "PBEsol": -0.58, "RPBE": -0.41, "optB86b-vdW": -0.45}, "r²SCAN mean Bader charges, e": {"Co": -1.16, "Si": 0.58}, "r²SCAN chemical potentials, in eV from the pure elements'": {"Co-rich": {"Co": 0.0, "Si": -0.62}, "Si-rich": {"Co": -1.23, "Si": 0.0}}}, "values": {"migration barrier, eV": {"r²SCAN": 2.99, "PBEsol": 2.84, "RPBE": 2.61, "optB86b-vdW": 2.71}, "solution energy, eV": {"r²SCAN": 0.95, "PBEsol": 0.97, "RPBE": 1.03, "optB86b-vdW": 1.12}, "highest saddle over the guest's own element, eV": {"r²SCAN": 3.94, "PBEsol": 3.82, "RPBE": 3.64, "optB86b-vdW": 3.83}, "directions": "That barrier is for travel in all three dimensions.", "agreement": "r²SCAN, PBEsol, RPBE and optB86b-vdW put the migration barrier from 2.61 to 2.99 eV, a spread of 13% of r²SCAN's value."}, "rates": {"about": "Each is log₁₀ of a rate in s⁻¹, as ν exp(−E/kT) with that functional's energy. ν is 7.3 THz, the frequency in a sine-shaped well of the limiting hop's r²SCAN height, length and mass. That leaves out the entropy and the number of equivalent hops, which can add two or more decades, and an error of 0.1 eV is 0.75 decades at 400 °C.", "one interstitial's passages over the highest saddle": {"100 °C": {"r²SCAN": -27.5, "PBEsol": -25.6, "RPBE": -22.4, "optB86b-vdW": -23.8}, "400 °C": {"r²SCAN": -9.5, "PBEsol": -8.4, "RPBE": -6.7, "optB86b-vdW": -7.5}, "800 °C": {"r²SCAN": -1.2, "PBEsol": -0.5, "RPBE": 0.6, "optB86b-vdW": 0.1}}}, "the lowest form, in r²SCAN": {"form": "The guest lies off the sites, 2.3 Å from the nearest.", "guest's nearest atoms' distances, Å": {"Si": [2.47, 2.47, 2.47, 2.47, 2.47, 2.47, 2.47, 2.47], "Co": [2.58, 2.58, 2.59, 2.59, 2.59, 2.59]}, "guest's Bader charge, e": 2.38, "guest's Bader volume, Å³": 3.5, "guest's moment, μB": 0.0, "relaxation volume, Å³": 9.0, "atoms around the guest (x y z from it, Å)": "Si 1.43 1.43 1.43; Si -1.43 -1.43 -1.43; Si -1.43 1.42 -1.43; Si -1.42 1.43 1.43; Si 1.43 1.43 -1.42; Si 1.43 -1.42 1.43; Si 1.42 -1.43 -1.43; Si -1.43 -1.43 1.42; Co 2.58 0.00 0.00; Co -2.58 0.00 0.00; Co 0.00 0.00 2.59; Co 0.00 2.59 0.00; Co 0.00 -2.59 0.00; Co 0.00 0.00 -2.59"}, "the highest saddle, in r²SCAN": {"on a hop in which": "the guest moves 2.72 Å", "guest's nearest atoms' distances, Å": {"Si": [2.35, 2.35, 2.36, 2.36, 2.98, 2.98], "Co": [2.66, 2.67, 2.67, 2.76, 2.96]}, "guest's Bader charge, e": 2.14, "guest's Bader volume, Å³": 5.4, "guest's moment, μB": 0.0, "relaxation volume, Å³": 16.9, "atoms around the guest (x y z from it, Å)": "Si -1.70 1.61 0.13; Si 1.71 1.61 0.13; Si 1.54 -1.76 0.35; Si -1.54 -1.76 0.34; Co -2.51 -0.13 -0.89; Co 2.51 -0.14 -0.89; Co 0.00 2.14 1.60; Co 0.00 2.60 -0.93; Co 0.00 -2.81 -0.93; Si -1.31 1.23 -2.38; Si 1.31 1.23 -2.37; Si -1.31 -1.49 -2.35; Si 1.31 -1.50 -2.35"}, "path": {"about": "Energies here are r²SCAN's with the quicker settings, over form A, which is the lowest with the final ones. These hops can be repeated without end, and each round advances the guest by 3.76 Å along [0 1 1] on average.", "forms": {"A": {"energy, eV": 0.0, "form": "The guest lies off the sites, 2.3 Å from the nearest."}, "B": {"energy, eV": 1.77, "form": "The guest lies off the sites, 2.24 Å from the nearest. Empty or shared site: Co (2.7 Å from the guest). An atom of Co (3.8 Å from the guest) lies off the sites, 2.32 Å from an atom of Si."}, "C": {"energy, eV": 0.66, "form": "The guest is on a site of Co, 0.0 Å from its centre. An atom of Co (2.4 Å from the guest) lies off the sites, 2.35 Å from an atom of Si."}}, "hops": [{"from": "A", "to": "B", "in which": "an atom of Co moves 2.55 Å", "top, eV": 2.78}, {"from": "B", "to": "C", "in which": "the guest moves 2.72 Å", "top, eV": 2.89}, {"from": "C", "to": "B", "in which": "the guest moves 2.72 Å", "top, eV": 2.89}, {"from": "B", "to": "A", "in which": "an atom of Co moves 2.55 Å", "top, eV": 2.78}]}, "run_times": ["r²SCAN relaxation of the perfect supercell, in our DFT code (192 atoms): 121 s on 16 vCPUs (AMD EPYC).", "r²SCAN single points at the full cutoff, on the fine mesh with a search for lower electronic states, and on the coarse mesh, in our DFT code, 4 runs (192 to 193 atoms): 898 to 1,784 s each on 32 vCPUs (AMD EPYC).", "single points in PBEsol, RPBE, optB86b-vdW, in our DFT code, 2 runs (192 to 193 atoms): 211 to 1,119 s each on 8 vCPUs (AMD EPYC).", "relaxations of a reference crystal or molecule in each functional, in our DFT code, 8 runs (2 to 8 atoms): 4 to 29 s each on 8 vCPUs (AMD EPYC).", "a search for forms and paths with the learned potential PET-OMat-S 1.0, which only proposes structures (193 atoms): 1,939 s on 8 vCPUs (AMD EPYC).", "a stretch of the search for the lowest path, which is many r²SCAN relaxations and elastic bands, in our DFT code, 3 runs (193 atoms): 140 to 3,206 s each on 16 vCPUs (AMD EPYC)."]}